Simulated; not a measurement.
{"formula": "Sr3Pt7Ga2", "space_group": "R-3m", "property": "plasma frequency and Fermi velocity", "method": {"name": "r²SCAN", "program": "The DFT code and BoltzTraP2 26.3.1", "known_error": "In our tests on 28 metals, its plasma frequencies missed the measured ones by 13% in the median and were mostly too high, most of all in the magnets Fe and FeSn, at 1.7 and 2.6 times the measured."}, "notes": ["BoltzTraP2 interpolated the bands from 1794 irreducible k-points. The sums over the Fermi surface are at 300 K, without spin–orbit coupling. The plasma frequency is Drude's, unscreened. All electrons are taken to have one mean free path λ, which isn't calculated. Correlations that make electrons heavier are left out."], "values": {"plasma_frequency_eV": 3.26, "rms_fermi_velocity_1e5_m_per_s": 4.71, "resistivity_times_mean_free_path_1e-16_ohm_m2": 22.8, "lowest_plasma_frequency_eV": 2.79, "highest_plasma_frequency_eV": 4.03, "resistivity_times_mean_free_path_along_best_axis_1e-16_ohm_m2": 15.9, "resistivity_times_mean_free_path_along_worst_axis_1e-16_ohm_m2": 29.1}, "structure": {"cell": {"a": 5.631, "c": 25.237}, "sites": [["Sr", "3a", 0, 0, 0], ["Sr", "6c", 0, 0, 0.1412], ["Pt", "3b", 0, 0, 0.5], ["Pt", "18h", 0.166, 0.834, 0.4104], ["Ga", "6c", 0, 0, 0.3326]], "relaxed_in": "r²SCAN", "starting_structure": "a guess, made by putting other elements into a structure that a learned potential had relaxed, and scaling its cell"}, "ground_state": {"method": "r²SCAN", "program": "dft", "energy_above_hull_meV_per_atom": 3, "magnetic_order": "none"}, "notes_on_the_results": {"notes": ["The plasma frequency is 2.79 eV in the ab plane and 4.03 along c, with a root mean square of 3.26. On their own k-mesh, these sums have 0.35 states per eV and atom at the Fermi level.", "The resistivity times λ is 29.1 × 10⁻¹⁶ Ω m² in the ab plane and 15.9 along c, with a harmonic mean of 22.8."]}, "run_times": {"this_property": ["r²SCAN single point with band energies (12 atoms, 196 k-points, bands at 40 k-points): 41 s on 4 vCPUs (Intel Xeon).", "r²SCAN single point with band energies, 7 runs (12 atoms, 196 k-points): from 10 s (bands at 132 k-points) to 65 s (bands at 786 k-points) on 16 vCPUs, summing to 4.1 min.", "BoltzTraP2, band interpolation and Boltzmann transport, 4 runs (12 atoms, 6 bands): from 4 s (40 irreducible k-points) to 26 s (1,794 irreducible k-points) on 4 vCPUs (AMD EPYC), summing to 43 s.", "Together these used 71 vCPU-minutes."]}}